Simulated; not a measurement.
{"formula": "SiTe2", "space_group": "Ibam", "property": "effective masses", "method": {"name": "r²SCAN+rVV10 without spin–orbit coupling or phonons, as the bare bands' conductivity masses, averaged over each edge's carriers at 300 K", "program": "The DFT code and BoltzTraP2 26.3.1", "known_error": "In our tests against HSE06 with spin–orbit coupling, r²SCAN's mean masses were 8% off for the electrons of 12 semiconductors and 13% off for the holes of nine, which were mostly too light."}, "notes": ["A carrier's mass is the harmonic mean over directions.", "The distance to the next band is the least at one k-point, among the states within 0.1 eV of the edge.", "Spin–orbit coupling on its heavy atoms can change the masses markedly.", "Coordinates of k are in the reciprocal axes of the conventional cell.", "The remaining notes are on the crystal's structure and ground state.", "With spin–orbit coupling a gap in r²SCAN+rVV10 is usually too narrow, so it needn't be nearer the real one than the gap without."], "caution": "Some of these results are doubtful; see the notes after them.", "structure": {"cell": {"a": 6.79, "b": 9.488, "c": 6.438}, "sites": [["Si", "4a", 0, 0, 0.25], ["Te", "8j", 0.2185, 0.1326, 0]], "relaxed_in": "r²SCAN+rVV10", "starting_structure": "a guess, made by putting other elements into a known structure and scaling its cell"}, "values": {"electron_mass_mₑ": 0.39, "electron_masses_by_direction_mₑ": {"along b": 0.33, "along c": 0.41, "along a": 0.45}, "electron_density_of_states_mass_mₑ": 0.39, "effective_density_of_conduction_states_at_300_K_per_cm3": 6e+18, "conduction_bottom_at": "zone-boundary point k = (0, 1, 0)", "distance_to_the_next_conduction_band_eV": 2.06, "hole_mass_mₑ": 0.89, "hole_masses_by_direction_mₑ": {"along b": 0.75, "along c": 0.86, "along a": 1.2}, "hole_density_of_states_mass_mₑ": 1.7, "effective_density_of_valence_states_at_300_K_per_cm3": 5.4e+19, "valence_top_at": "near k = (0.7, 0, 0)", "distance_to_the_next_valence_band_eV": 0.34}, "ground_state": {"method": "r²SCAN+rVV10", "program": "dft", "energy_above_hull_meV_per_atom": 32, "magnetic_order": "none"}, "notes_on_the_results": {"notes": ["HSE06 puts the valence top at Γ, so the holes' masses may differ from these.", "With spin–orbit coupling the valence top is at Γ, so the holes' masses may differ from these.", "The remaining notes are on the crystal's structure and ground state.", "The crystal lies 32 meV per atom above another structure of this formula, one built by analogy with a form of SiS₂, in space group P2_1/c, whose strongest bonds, judged by their lengths, form a three-dimensional network.", "In r²SCAN+rVV10, a gap as narrow as this crystal's is often half the real one, or less."]}, "run_times": {"this_property": ["r²SCAN+rVV10 single point with band energies, 3 runs (6 atoms, 5×5×5 k-mesh): from 9 s (bands at 1 k-point) to 14 s (bands at 60 k-points) on 4 vCPUs (AMD EPYC), summing to 34 s.", "r²SCAN+rVV10 single point with band energies, 4 runs (6 atoms, 5×5×5 k-mesh): from 8 s (bands at 230 k-points) to 9 s (bands at 320 k-points) on 16 vCPUs (AMD EPYC), summing to 33 s.", "BoltzTraP2, band interpolation and Boltzmann transport (6 atoms, 3 bands, 564 irreducible k-points): 29 s on 4 vCPUs (AMD EPYC).", "Together these used 13 vCPU-minutes."]}}